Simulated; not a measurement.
{"formula": "LaPt3B", "space_group": "Imma", "property": "plasma frequency and Fermi velocity", "method": {"name": "r²SCAN", "program": "The DFT code and BoltzTraP2 26.3.1", "known_error": "In our tests on 28 metals, its plasma frequencies missed the measured ones by 13% in the median and were mostly too high, most of all in the magnets Fe and FeSn, at 1.7 and 2.6 times the measured."}, "notes": ["BoltzTraP2 interpolated the bands from 1352 irreducible k-points. The sums over the Fermi surface are at 300 K, without spin–orbit coupling. The plasma frequency is Drude's, unscreened. All electrons are taken to have one mean free path λ, which isn't calculated. Correlations that make electrons heavier are left out."], "caution": "The crystal's structure or ground state is in some doubt; see the notes after the results.", "values": {"plasma_frequency_eV": 2.77, "rms_fermi_velocity_1e5_m_per_s": 2.86, "resistivity_times_mean_free_path_1e-16_ohm_m2": 22.7, "lowest_plasma_frequency_eV": 2.41, "highest_plasma_frequency_eV": 2.97, "resistivity_times_mean_free_path_along_best_axis_1e-16_ohm_m2": 17.8, "resistivity_times_mean_free_path_along_worst_axis_1e-16_ohm_m2": 30.3}, "structure": {"cell": {"a": 5.384, "b": 7.273, "c": 9.201}, "sites": [["La", "4e", 0, 0.25, 0.4336], ["Pt", "4a", 0, 0, 0], ["Pt", "8g", 0.25, 0.5552, 0.25], ["B", "4e", 0, 0.25, 0.8603]], "relaxed_in": "r²SCAN", "starting_structure": "a guess, made by putting other elements into another crystal's structure, and relaxing or resizing it with learned potentials"}, "ground_state": {"method": "r²SCAN", "program": "dft", "energy_above_hull_meV_per_atom": 62, "magnetic_order": "none"}, "notes_on_the_results": {"notes": ["The plasma frequency is 2.97 eV along b, 2.89 along c and 2.41 along a, with a root mean square of 2.77. On their own k-mesh, these sums have 0.65 states per eV and atom at the Fermi level.", "The resistivity times λ is 17.8 × 10⁻¹⁶ Ω m² along b, 23.1 along c and 30.3 along a, with a harmonic mean of 22.7.", "The remaining notes are on the crystal's structure and ground state.", "The crystal lies 62 meV per atom above another structure of this formula, one built by analogy with a form of PrPt₃B, in space group P4mm."]}, "run_times": {"this_property": ["r²SCAN single point with band energies, 8 runs (10 atoms, 288 k-points): from 13 s (bands at 497 k-points) to 55 s (bands at 676 k-points) on 16 vCPUs, summing to 3.4 min.", "BoltzTraP2, band interpolation and Boltzmann transport, 4 runs (10 atoms, 7 bands): from 4 s (89 irreducible k-points) to 10 s (1,352 irreducible k-points) on 4 vCPUs (AMD EPYC), summing to 23 s.", "Together these used 56 vCPU-minutes."]}}